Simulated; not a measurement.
{"material": "Cm InGa₃N₄(010) [wurtzite (11-20)] on Pnnm OsP₂(001)", "family": "junctions of semiconductors and insulators", "design": {"substrate": "OsP2", "film": "InGa3N4", "fit": 1}, "method": "One abrupt interface between two stoichiometric slabs in vacuum, at 0 K, with the film strained to the substrate. Indices are on the axes of each space group's standard setting. Each crystal was relaxed beforehand in r²SCAN+rVV10 in VASP. The learned potential PET-MAD ranked its faces and endings, and with D3 chose the arrangement, and but for magnetic metals and some other magnets set the film's thinning and inner displacements and each slab's far face, which DFT holds as they are. r²SCAN+rVV10 in our DFT code (PAW, 480 eV, dipole correction) relaxed up to 6 Å on each side of the interface, and the same atoms of each slab alone, for up to three pairs of endings. The values are those of the pair with the highest work of separation less the cost of its two cuts, which is the potential's less what the bare slabs gain in DFT. Band edges are those of the unstrained bulk crystals in HSE06, plus any spin–orbit shift from r²SCAN in VASP, lined up by the atoms' potentials in each slab's middle, and followed to the interface along any field there.", "check_against_measurements": {"summary": "The valence offsets were compared with published measurements on 103 pairs, whatever face was measured, and the conduction offsets on 40, many of them derived from measured gaps. They were 0.91 and 0.93 eV off (root mean square). Half of the valence offsets were within 0.38 eV, but 19 missed by over 1 eV, and the worst by 3.9 eV. Sorted afterwards, those with a face that is said to be made neutral by a partly filled plane, or with a warning of a field, did no better than predicting no change, and those with a gap of over 6 eV were about 1.2 eV off. The work and the dipole are unchecked. About a fifth of the library was added after this comparison: most of its magnets, ordered alloys and semimetals, every crystal of over 24 atoms, and those with Pr, Nd or a noble gas.", "properties": {"valence offset": {"bar": "missed, with a mean error in a change of 0.92 eV, against a bar of 0.35 and 1.76 for predicting no change", "least_change_taken_as_resolved": "0.95 eV"}, "conduction offset": {"bar": "missed, with a mean error in a change of 0.70 eV, against a bar of 0.35 and 1.42 for predicting no change", "least_change_taken_as_resolved": "0.95 eV"}}}, "known_limit": "Our DFT code often warns that a k-mesh, which is shifted off Γ, lacks the crystal's symmetry. For 107 bulk crystals with that warning, the HSE06 gaps were within 0.1 eV of VASP's. Its effect on the slabs is untested.", "warnings": ["InGa₃N₄ is a small ordered cell, which stands for a crystal whose mixed atoms are usually disordered. Its gap and band edges may differ from a random one's by a few tenths of an eV.", "Nothing tests how far the two crystals would react in time, or whether this interface could be grown. Other faces, endings or oxygen contents can give very different values."], "caution": "Some of these results are doubtful; see the notes after them.", "substrate": {"formula": "OsP2", "space_group": "Pnnm", "lattice_lengths_A": [5.088, 5.895, 2.931], "face": "(001)", "cells_in_the_ending": 1, "outer_planes_before_relaxing": "OsP₂, OsP₂ at 1.5 Å, OsP₂ at 2.9 Å", "on_the_relaxed_bare_face": "each element's outermost atom lies at a depth of 0.0 Å for P and 0.1 Å for Os", "hse06_gap_eV": 1.38, "r2scan_rvv10_gap_without_spin_orbit_coupling_eV": 0.92, "spin_orbit_coupling_included": true, "bare_ionisation_energy_eV": 5.7, "bare_electron_affinity_eV": 4.32}, "film": {"formula": "InGa3N4", "space_group": "Cm", "lattice_lengths_A": [12.058, 3.263, 5.677], "face": "(010)", "cells_in_the_ending": 1, "outer_planes_before_relaxing": "InGa₃N₄, InGa₃N₄ at 1.6 Å", "on_the_relaxed_bare_face": "each element's outermost atom lies at a depth of 0.0 Å for N, 0.1 Å for In and 0.4 Å for Ga", "note": "The lattice lengths are the unstrained crystal's, and the bare levels the strained film's.", "hse06_gap_eV": 2.19, "r2scan_rvv10_gap_without_spin_orbit_coupling_eV": 1.36, "spin_orbit_coupling_included": true, "bare_ionisation_energy_eV": 6.14, "bare_electron_affinity_eV": 3.96}, "fit": "1 cell of InGa₃N₄(010) on 2 of OsP₂(001), with [001] along [010], in 60.0 Å² and 208 atoms; the film is strained by +3.9% and −4.6% in the plane and +0.2% along its normal", "values": {"valence_offset_eV": -1.28, "conduction_offset_eV": -0.47, "work_of_separation_J_per_m2": 2.48, "shortest_distance_across_A": 1.75, "interface_dipole_eV": -0.83, "alignment": "staggered (type II), with the lower conduction edge in InGa₃N₄ and the higher valence edge in OsP₂"}, "standard_errors": {}, "definitions": {"valence_offset_eV": "The film's valence edge less the substrate's.", "conduction_offset_eV": "The film's conduction edge less the substrate's.", "work_of_separation_J_per_m2": "The energy to part the interface into two relaxed slabs, with the film still strained.", "shortest_distance_across_A": "The shortest distance between an atom of the substrate and one of the film.", "interface_dipole_eV": "How far joining raises the film's levels against the substrate's, from where a common vacuum level puts them."}, "search": ["the learned potential PET-MAD, with D3's dispersion, relaxed 32 placings, and has a work of separation of 2.71 J/m² for this one", "OsP₂ ends, before relaxing and in one cell of its face, in OsP₂, OsP₂ at 1.5 Å, OsP₂ at 2.9 Å", "InGa₃N₄ ends, before relaxing and in one cell of its face, in InGa₃N₄, InGa₃N₄ at 1.6 Å", "InGa₃N₄'s indices are on its ordered cell's axes, and its (010) is the (11-20) face of its parent wurtzite"], "other_endings": [], "bonding": "shortest distance across 1.75 Å (N–P, the film's atom first); contacts within 1.17 times their covalent radii and 0.7 Å of both atoms' shortest: N–P 3.3 per nm² at 1.75–1.80 Å, N–Os 3.3 per nm² at 2.16–2.22 Å, Ga–P 3.3 per nm² at 2.33–2.36 Å, In–Os 1.7 per nm² at 2.67 Å, Ga–Os 1.7 per nm² at 2.70 Å", "structure": {"cell_A": [[0.0, 5.895, 0.0], [-10.176, 0.0, 0.0], [0.0, 0.0, 60.48]], "symbols": "Os P P Os P P Os P P Os P P Os P P Os P P Os P P Os P P Os P P Os P P Os P P Os P P Os P P Os P P Os P P Os P P Os P P Os P P Os P P Os P P Os P P Os P P Os P P Os P P Os P P Os P P Os P P Os P P Os P P Os P P Os P P Os P P In Ga Ga Ga N N N N In Ga Ga Ga N N N N In Ga Ga Ga N N N N In Ga Ga Ga N N N N In Ga Ga Ga N N N N In Ga Ga Ga N N N N In Ga Ga Ga N N N N In Ga Ga Ga N N N N In Ga Ga Ga N N N N In Ga Ga Ga N N N N In Ga Ga Ga N N N N In Ga Ga Ga N N N N In Ga Ga Ga N N N N In Ga Ga Ga N N N N", "substrate_atoms": 96, "positions_from_the_learned_potential_A": [[-2.54, 2.95, 7.74], [-3.32, 5.11, 7.72], [-1.77, 0.79, 7.72], [-5.08, 5.89, 9.1], [-0.84, 3.68, 9.04], [-4.24, 2.21, 9.04], [-2.54, 2.95, 10.57], [-3.36, 5.14, 10.55], [-1.72, 0.75, 10.55], [-5.09, 5.89, 11.99], [-0.83, 3.68, 12.0], [-4.26, 2.21, 12.0], [-2.54, 2.95, 13.45], [-3.37, 5.15, 13.45], [-1.72, 0.75, 13.45], [-5.09, 0.0, 14.92], [-0.83, 3.7, 14.92], [-4.26, 2.2, 14.92], [-2.54, 2.95, 16.38], [-3.37, 5.15, 16.38], [-1.72, 0.75, 16.38], [-5.09, 0.0, 17.85], [-0.83, 3.7, 17.85], [-4.26, 2.2, 17.85], [-2.54, 2.95, 19.32], [-3.37, 5.15, 19.32], [-1.72, 0.75, 19.32], [-5.09, 0.0, 20.78], [-0.83, 3.7, 20.78], [-4.26, 2.2, 20.78], [-2.54, 2.95, 22.25], [-3.37, 5.15, 22.25], [-1.72, 0.75, 22.25], [-5.09, 0.0, 23.71], [-0.83, 3.7, 23.71], [-4.26, 2.2, 23.71], [-2.55, 2.95, 25.16], [-3.38, 5.16, 25.18], [-1.71, 0.74, 25.18], [-5.08, 5.89, 26.61], [-0.83, 3.69, 26.64], [-4.26, 2.2, 26.63], [-2.55, 2.95, 28.02], [-3.4, 5.15, 28.14], [-1.67, 0.74, 28.18], [-5.12, 0.01, 29.51], [-0.95, 3.61, 29.63], [-4.27, 2.26, 29.58], [-7.63, 2.95, 7.74], [-8.41, 5.11, 7.72], [-6.86, 0.79, 7.72], [-10.17, 5.89, 9.1], [-5.93, 3.68, 9.04], [-9.33, 2.21, 9.04], [-7.63, 2.95, 10.57], [-8.45, 5.14, 10.55], [-6.81, 0.75, 10.55], [-10.17, 5.89, 11.99], [-5.92, 3.68, 12.0], [-9.34, 2.21, 12.0], [-7.63, 2.95, 13.45], [-8.46, 5.15, 13.45], [-6.8, 0.75, 13.45], [0.0, 0.0, 14.92], [-5.92, 3.7, 14.92], [-9.35, 2.2, 14.92], [-7.63, 2.95, 16.38], [-8.46, 5.15, 16.38], [-6.8, 0.75, 16.38], [0.0, 0.0, 17.85], [-5.92, 3.7, 17.85], [-9.35, 2.2, 17.85], [-7.63, 2.95, 19.32], [-8.46, 5.15, 19.32], [-6.8, 0.75, 19.32], [0.0, 0.0, 20.78], [-5.92, 3.7, 20.78], [-9.35, 2.2, 20.78], [-7.63, 2.95, 22.25], [-8.46, 5.15, 22.25], [-6.8, 0.75, 22.25], [0.0, 0.0, 23.71], [-5.92, 3.7, 23.71], [-9.35, 2.2, 23.71], [-7.63, 2.95, 25.15], [-8.46, 5.16, 25.17], [-6.8, 0.74, 25.18], [-10.17, 5.89, 26.61], [-5.92, 3.69, 26.63], [-9.35, 2.2, 26.62], [-7.65, 2.95, 28.0], [-8.46, 5.14, 28.1], [-6.79, 0.75, 28.18], [-10.11, 5.89, 29.48], [-6.02, 3.67, 29.55], [-9.33, 2.23, 29.6], [-7.03, 2.43, 52.6], [-9.65, 0.81, 52.3], [-2.01, 2.26, 52.32], [-4.59, 0.73, 52.22], [-9.07, 2.56, 52.53], [-1.25, 0.63, 52.76], [-3.85, 2.44, 52.41], [-6.37, 0.46, 52.6], [-1.87, 5.41, 51.08], [-4.44, 3.53, 50.93], [-7.02, 5.47, 51.0], [-9.57, 3.51, 50.95], [-3.96, 5.43, 50.87], [-6.35, 3.66, 51.04], [-8.99, 5.46, 50.94], [-1.32, 3.38, 50.92], [-6.96, 2.53, 49.34], [-9.53, 0.59, 49.27], [-1.94, 2.47, 49.28], [-4.51, 0.55, 49.26], [-9.08, 2.53, 49.29], [-1.27, 0.67, 49.37], [-3.91, 2.49, 49.28], [-6.45, 0.45, 49.32], [-1.89, 5.46, 47.68], [-4.43, 3.52, 47.68], [-7.02, 5.44, 47.68], [-9.6, 3.48, 47.68], [-4.0, 5.46, 47.68], [-6.34, 3.65, 47.68], [-8.99, 5.43, 47.68], [-1.36, 3.41, 47.68], [-6.98, 2.51, 46.05], [-9.52, 0.57, 46.05], [-1.94, 2.49, 46.05], [-4.52, 0.54, 46.05], [-9.09, 2.52, 46.05], [-1.25, 0.7, 46.05], [-3.9, 2.48, 46.05], [-6.45, 0.46, 46.05], [-1.89, 5.46, 44.41], [-4.43, 3.52, 44.41], [-7.02, 5.44, 44.41], [-9.6, 3.48, 44.41], [-4.0, 5.46, 44.41], [-6.34, 3.65, 44.41], [-8.99, 5.43, 44.41], [-1.36, 3.41, 44.41], [-6.98, 2.51, 42.78], [-9.52, 0.57, 42.78], [-1.94, 2.49, 42.78], [-4.52, 0.54, 42.78], [-9.09, 2.52, 42.78], [-1.25, 0.7, 42.78], [-3.9, 2.48, 42.78], [-6.45, 0.46, 42.78], [-1.89, 5.46, 41.14], [-4.43, 3.52, 41.14], [-7.02, 5.44, 41.14], [-9.6, 3.48, 41.14], [-4.0, 5.46, 41.14], [-6.34, 3.65, 41.14], [-8.99, 5.43, 41.14], [-1.36, 3.41, 41.14], [-6.98, 2.51, 39.51], [-9.52, 0.57, 39.51], [-1.94, 2.49, 39.51], [-4.52, 0.54, 39.51], [-9.09, 2.52, 39.51], [-1.25, 0.7, 39.51], [-3.9, 2.48, 39.51], [-6.45, 0.46, 39.51], [-1.89, 5.46, 37.87], [-4.43, 3.52, 37.87], [-7.02, 5.44, 37.87], [-9.6, 3.48, 37.87], [-4.0, 5.46, 37.88], [-6.34, 3.65, 37.87], [-8.99, 5.43, 37.87], [-1.36, 3.41, 37.87], [-6.98, 2.51, 36.24], [-9.52, 0.57, 36.24], [-1.94, 2.49, 36.24], [-4.52, 0.54, 36.24], [-9.09, 2.52, 36.24], [-1.25, 0.7, 36.24], [-3.9, 2.48, 36.24], [-6.45, 0.46, 36.24], [-1.88, 5.49, 34.57], [-4.44, 3.53, 34.66], [-7.04, 5.43, 34.62], [-9.59, 3.51, 34.67], [-3.99, 5.46, 34.62], [-6.35, 3.63, 34.55], [-9.01, 5.44, 34.61], [-1.35, 3.43, 34.6], [-6.95, 2.48, 32.89], [-9.53, 0.58, 32.95], [-1.9, 2.53, 32.96], [-4.51, 0.54, 33.01], [-9.04, 2.49, 33.11], [-1.27, 0.74, 32.92], [-3.87, 2.47, 33.09], [-6.44, 0.44, 33.0], [-1.98, 5.76, 31.13], [-4.33, 3.54, 31.55], [-6.98, 5.55, 31.3], [-9.46, 3.56, 31.59], [-4.04, 5.45, 31.39], [-6.33, 3.64, 31.24], [-8.95, 5.43, 31.37], [-1.27, 3.56, 31.37]], "relaxed_positions_A": [[-2.54, 2.95, 7.74], [-3.32, 5.11, 7.72], [-1.77, 0.79, 7.72], [-5.08, 5.89, 9.1], [-0.84, 3.68, 9.04], [-4.24, 2.21, 9.04], [-2.54, 2.95, 10.57], [-3.36, 5.14, 10.55], [-1.72, 0.75, 10.55], [-5.09, 5.89, 11.99], [-0.83, 3.68, 12.0], [-4.26, 2.21, 12.0], [-2.54, 2.95, 13.45], [-3.37, 5.15, 13.45], [-1.72, 0.75, 13.45], [-5.09, 0.0, 14.92], [-0.83, 3.7, 14.92], [-4.26, 2.2, 14.92], [-2.54, 2.95, 16.38], [-3.37, 5.15, 16.38], [-1.72, 0.75, 16.38], [-5.09, 0.0, 17.85], [-0.83, 3.7, 17.85], [-4.26, 2.2, 17.85], [-2.54, 2.95, 19.32], [-3.37, 5.15, 19.32], [-1.72, 0.75, 19.32], [-5.09, 0.0, 20.78], [-0.83, 3.7, 20.78], [-4.26, 2.2, 20.78], [-2.54, 2.95, 22.25], [-3.37, 5.15, 22.25], [-1.72, 0.75, 22.25], [-5.09, 0.0, 23.71], [-0.83, 3.7, 23.71], [-4.26, 2.2, 23.71], [-2.54, 2.94, 25.17], [-3.37, 5.15, 25.18], [-1.71, 0.75, 25.19], [-5.08, 5.89, 26.64], [-0.83, 3.68, 26.65], [-4.26, 2.2, 26.65], [-2.55, 2.96, 28.06], [-3.4, 5.1, 28.11], [-1.64, 0.76, 28.22], [-5.03, 0.02, 29.58], [-0.91, 3.61, 29.66], [-4.21, 2.28, 29.67], [-7.63, 2.95, 7.74], [-8.41, 5.11, 7.72], [-6.86, 0.79, 7.72], [-10.17, 5.89, 9.1], [-5.93, 3.68, 9.04], [-9.33, 2.21, 9.04], [-7.63, 2.95, 10.57], [-8.45, 5.14, 10.55], [-6.81, 0.75, 10.55], [-10.17, 5.89, 11.99], [-5.92, 3.68, 12.0], [-9.34, 2.21, 12.0], [-7.63, 2.95, 13.45], [-8.46, 5.15, 13.45], [-6.8, 0.75, 13.45], [0.0, 0.0, 14.92], [-5.92, 3.7, 14.92], [-9.35, 2.2, 14.92], [-7.63, 2.95, 16.38], [-8.46, 5.15, 16.38], [-6.8, 0.75, 16.38], [0.0, 0.0, 17.85], [-5.92, 3.7, 17.85], [-9.35, 2.2, 17.85], [-7.63, 2.95, 19.32], [-8.46, 5.15, 19.32], [-6.8, 0.75, 19.32], [0.0, 0.0, 20.78], [-5.92, 3.7, 20.78], [-9.35, 2.2, 20.78], [-7.63, 2.95, 22.25], [-8.46, 5.15, 22.25], [-6.8, 0.75, 22.25], [0.0, 0.0, 23.71], [-5.92, 3.7, 23.71], [-9.35, 2.2, 23.71], [-7.63, 2.94, 25.17], [-8.46, 5.15, 25.18], [-6.8, 0.75, 25.19], [-10.17, 5.89, 26.65], [-5.91, 3.68, 26.64], [-9.35, 2.2, 26.65], [-7.63, 2.95, 28.04], [-8.46, 5.08, 28.09], [-6.73, 0.76, 28.22], [-10.04, 5.9, 29.54], [-5.97, 3.67, 29.58], [-9.28, 2.26, 29.69], [-7.02, 2.44, 52.65], [-9.64, 0.81, 52.34], [-2.0, 2.27, 52.37], [-4.58, 0.74, 52.27], [-9.05, 2.57, 52.58], [-1.24, 0.63, 52.81], [-3.83, 2.44, 52.46], [-6.35, 0.46, 52.64], [-1.85, 5.42, 51.13], [-4.43, 3.54, 50.98], [-7.01, 5.47, 51.05], [-9.55, 3.52, 51.0], [-3.95, 5.44, 50.92], [-6.34, 3.67, 51.09], [-8.98, 5.47, 50.99], [-1.31, 3.39, 50.97], [-6.95, 2.53, 49.39], [-9.52, 0.6, 49.32], [-1.93, 2.48, 49.33], [-4.5, 0.55, 49.31], [-9.06, 2.53, 49.34], [-1.26, 0.67, 49.41], [-3.9, 2.49, 49.33], [-6.44, 0.46, 49.37], [-1.88, 5.47, 47.73], [-4.42, 3.52, 47.73], [-7.01, 5.45, 47.73], [-9.59, 3.49, 47.73], [-3.99, 5.47, 47.73], [-6.32, 3.65, 47.73], [-8.98, 5.44, 47.73], [-1.35, 3.41, 47.73], [-6.96, 2.52, 46.09], [-9.5, 0.58, 46.09], [-1.92, 2.5, 46.09], [-4.5, 0.54, 46.1], [-9.07, 2.52, 46.1], [-1.24, 0.71, 46.09], [-3.89, 2.49, 46.1], [-6.44, 0.47, 46.09], [-1.88, 5.47, 44.46], [-4.42, 3.52, 44.46], [-7.01, 5.45, 44.46], [-9.59, 3.49, 44.46], [-3.99, 5.47, 44.46], [-6.32, 3.65, 44.46], [-8.98, 5.44, 44.46], [-1.35, 3.41, 44.46], [-6.96, 2.52, 42.82], [-9.5, 0.58, 42.83], [-1.92, 2.5, 42.83], [-4.5, 0.54, 42.83], [-9.07, 2.52, 42.83], [-1.24, 0.71, 42.82], [-3.89, 2.49, 42.83], [-6.44, 0.47, 42.83], [-1.88, 5.47, 41.19], [-4.42, 3.52, 41.19], [-7.01, 5.45, 41.19], [-9.59, 3.49, 41.19], [-3.99, 5.47, 41.19], [-6.32, 3.65, 41.19], [-8.98, 5.44, 41.19], [-1.35, 3.41, 41.19], [-6.96, 2.52, 39.56], [-9.5, 0.58, 39.56], [-1.92, 2.5, 39.56], [-4.5, 0.54, 39.56], [-9.07, 2.52, 39.56], [-1.24, 0.71, 39.56], [-3.89, 2.49, 39.56], [-6.44, 0.47, 39.56], [-1.88, 5.47, 37.92], [-4.42, 3.52, 37.92], [-7.01, 5.45, 37.92], [-9.59, 3.49, 37.92], [-3.99, 5.47, 37.92], [-6.32, 3.65, 37.92], [-8.98, 5.44, 37.92], [-1.35, 3.41, 37.92], [-6.96, 2.52, 36.29], [-9.5, 0.58, 36.29], [-1.92, 2.5, 36.29], [-4.5, 0.54, 36.29], [-9.07, 2.52, 36.29], [-1.24, 0.71, 36.29], [-3.89, 2.49, 36.29], [-6.44, 0.47, 36.29], [-1.85, 5.5, 34.6], [-4.43, 3.54, 34.72], [-7.03, 5.43, 34.66], [-9.59, 3.51, 34.72], [-3.97, 5.47, 34.68], [-6.34, 3.64, 34.6], [-9.0, 5.45, 34.65], [-1.34, 3.43, 34.65], [-6.94, 2.48, 32.93], [-9.52, 0.6, 33.0], [-1.88, 2.54, 33.0], [-4.48, 0.56, 33.07], [-9.03, 2.5, 33.18], [-1.25, 0.74, 32.93], [-3.85, 2.47, 33.17], [-6.41, 0.44, 33.04], [-1.98, 5.73, 31.15], [-4.3, 3.54, 31.62], [-6.98, 5.48, 31.39], [-9.44, 3.57, 31.64], [-4.06, 5.46, 31.45], [-6.31, 3.64, 31.3], [-8.94, 5.46, 31.41], [-1.26, 3.59, 31.42]], "largest_force_eV_per_A": 0.076}, "notes_on_the_results": {"warnings": ["The slab of OsP₂ carries a field, by which its levels are put 0.25 eV higher at the interface than in its middle. The values are less sure for that.", "Alone, the slab of OsP₂ has states deep in its gap, as a face that isn't fully reconstructed does. Its bare levels, the dipole and the work may therefore be far from a real surface's, and so may the line-up where the crystals hardly bond.", "The joined cell has next to no gap in r²SCAN, so the offsets depend on how the states there are filled."]}, "run_times": ["structure search with the learned potential PET-MAD and D3 (208 atoms): 466 s on 16 vCPUs (AMD EPYC).", "r²SCAN+rVV10 potentials and edges of a bulk crystal in our DFT code, 2 runs (6 to 8 atoms): 11 to 13 s each on 16 vCPUs (AMD EPYC).", "HSE06 band edges of a bulk crystal in our DFT code, 2 runs (6 to 8 atoms): 7 to 9 s each on 16 vCPUs (AMD EPYC, Intel Xeon).", "r²SCAN+rVV10 relaxation of a slab in our DFT code, 3 runs (96 to 208 atoms): 148 to 2,374 s each on 16 vCPUs (AMD EPYC, Intel Xeon).", "r²SCAN+rVV10 single point of a slab in our DFT code, 3 runs (96 to 208 atoms): 61 to 278 s each on 16 vCPUs (Intel Xeon)."]}